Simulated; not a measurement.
{"material": "R-3m Bi₂Te₂Se(0001) on R-3m MgAl₂Se₄(0001)", "family": "junctions of semiconductors and insulators", "design": {"substrate": "MgAl2Se4", "film": "Bi2Te2Se", "fit": 1}, "method": "One abrupt interface between two stoichiometric slabs in vacuum, at 0 K, with the film strained to the substrate. Indices are on the axes of each space group's standard setting. Each crystal was relaxed beforehand in r²SCAN+rVV10 in VASP. The learned potential PET-MAD ranked its faces and endings, and with D3 chose the arrangement, and but for magnetic metals and some other magnets set the film's thinning and inner displacements and each slab's far face, which DFT holds as they are. r²SCAN+rVV10 in our DFT code (PAW, 480 eV, dipole correction) relaxed up to 6 Å on each side of the interface, and the same atoms of each slab alone, for up to three pairs of endings. The values are those of the pair with the highest work of separation less the cost of its two cuts, which is the potential's less what the bare slabs gain in DFT. Band edges are those of the unstrained bulk crystals in HSE06, plus any spin–orbit shift, lined up by the atoms' potentials in each slab's middle, and followed to the interface along any field there. The spin–orbit shifts of Bi₂Te₂Se are HSE06's own, on that build. They're how far the whole zone's edges move, against the mean potential, when the coupling is turned on. The spin–orbit shifts of MgAl₂Se₄ are from r²SCAN in VASP.", "check_against_measurements": {"summary": "The valence offsets were compared with published measurements on 103 pairs, whatever face was measured, and the conduction offsets on 40, many of them derived from measured gaps. They were 0.91 and 0.93 eV off (root mean square). Half of the valence offsets were within 0.38 eV, but 19 missed by over 1 eV, and the worst by 3.9 eV. Sorted afterwards, those with a face that is said to be made neutral by a partly filled plane, or with a warning of a field, did no better than predicting no change, and those with a gap of over 6 eV were about 1.2 eV off. The work and the dipole are unchecked. About a fifth of the library was added after this comparison: most of its magnets, ordered alloys and semimetals, every crystal of over 24 atoms, and those with Pr, Nd or a noble gas.", "properties": {"valence offset": {"bar": "missed, with a mean error in a change of 0.92 eV, against a bar of 0.35 and 1.76 for predicting no change", "least_change_taken_as_resolved": "0.95 eV"}, "conduction offset": {"bar": "missed, with a mean error in a change of 0.70 eV, against a bar of 0.35 and 1.42 for predicting no change", "least_change_taken_as_resolved": "0.95 eV"}}}, "known_limit": "Our DFT code often warns that a k-mesh, which is shifted off Γ, lacks the crystal's symmetry. For 107 bulk crystals with that warning, the HSE06 gaps were within 0.1 eV of VASP's. Its effect on the slabs is untested.", "warnings": ["Nothing tests how far the two crystals would react in time, or whether this interface could be grown. Other faces, endings or oxygen contents can give very different values."], "caution": "Some of these results are doubtful; see the notes after them.", "substrate": {"formula": "MgAl2Se4", "space_group": "R-3m", "lattice_lengths_A": [3.874, 3.874, 38.571], "face": "(0001)", "cells_in_the_ending": 1, "outer_planes_before_relaxing": "Se, Al at 1.1 Å", "on_the_relaxed_bare_face": "each element's outermost atom lies at a depth of 0.0 Å for Se, 1.1 Å for Al and 4.8 Å for Mg", "hse06_gap_eV": 1.96, "r2scan_rvv10_gap_without_spin_orbit_coupling_eV": 1.75, "spin_orbit_coupling_included": true, "bare_ionisation_energy_eV": 5.38, "bare_electron_affinity_eV": 3.42}, "film": {"formula": "Bi2Te2Se", "space_group": "R-3m", "lattice_lengths_A": [4.306, 4.306, 30.945], "face": "(0001)", "cells_in_the_ending": 1, "outer_planes_before_relaxing": "Te, Bi at 1.8 Å", "on_the_relaxed_bare_face": "each element's outermost atom lies at a depth of 0.0 Å for Te, 1.7 Å for Bi and 3.4 Å for Se", "note": "The lattice lengths are the unstrained crystal's, and the bare levels the strained film's.", "hse06_gap_eV": 0.24, "r2scan_rvv10_gap_without_spin_orbit_coupling_eV": 0.54, "spin_orbit_coupling_included": true, "bare_ionisation_energy_eV": 5.51, "bare_electron_affinity_eV": 5.27}, "fit": "3 cells of Bi₂Te₂Se(0001) on 4 of MgAl₂Se₄(0001), with [1-100] along [1-210], in 52.0 Å² and 101 atoms; the film is strained by +3.9% and +3.9% in the plane and −4.1% along its normal", "values": {"valence_offset_eV": -0.06, "conduction_offset_eV": -1.77, "work_of_separation_J_per_m2": 0.19, "shortest_distance_across_A": 3.79, "interface_dipole_eV": 0.07, "alignment": "between types I and II, as the two valence edges are nearly level"}, "standard_errors": {}, "definitions": {"valence_offset_eV": "The film's valence edge less the substrate's.", "conduction_offset_eV": "The film's conduction edge less the substrate's.", "work_of_separation_J_per_m2": "The energy to part the interface into two relaxed slabs, with the film still strained.", "shortest_distance_across_A": "The shortest distance between an atom of the substrate and one of the film.", "interface_dipole_eV": "How far joining raises the film's levels against the substrate's, from where a common vacuum level puts them."}, "search": ["the learned potential PET-MAD, with D3's dispersion, relaxed 32 placings, and has a work of separation of 0.20 J/m² for this one", "MgAl₂Se₄ ends, before relaxing and in one cell of its face, in Se, Al at 1.1 Å", "Bi₂Te₂Se ends, before relaxing and in one cell of its face, in Te, Bi at 1.8 Å"], "other_endings": [], "bonding": "shortest distance across 3.79 Å (Te–Se, the film's atom first); contacts within 1.17 times their covalent radii and 0.7 Å of both atoms' shortest: none", "structure": {"cell_A": [[7.748, 0.0, 0.0], [-3.874, 6.71, 0.0], [0.0, 0.0, 67.2]], "symbols": "Se Al Se Mg Se Al Se Se Al Se Mg Se Al Se Se Al Se Mg Se Al Se Se Al Se Mg Se Al Se Se Al Se Mg Se Al Se Se Al Se Mg Se Al Se Se Al Se Mg Se Al Se Se Al Se Mg Se Al Se Te Bi Se Bi Te Te Bi Se Bi Te Te Bi Se Bi Te Te Bi Se Bi Te Te Bi Se Bi Te Te Bi Se Bi Te Te Bi Se Bi Te Te Bi Se Bi Te Te Bi Se Bi Te", "substrate_atoms": 56, "positions_from_the_learned_potential_A": [[1.94, 1.1, 7.32], [0.0, 2.22, 8.38], [0.0, 2.24, 10.66], [1.94, 1.12, 12.1], [1.94, 3.36, 13.53], [-0.0, 0.0, 15.81], [1.94, 1.12, 16.87], [1.94, 3.36, 20.18], [1.94, 1.12, 21.24], [1.94, 1.12, 23.52], [0.0, 0.0, 24.95], [0.0, 2.23, 26.39], [0.02, 2.23, 28.67], [3.88, 6.71, 29.74], [0.0, 4.46, 7.32], [-1.93, 5.58, 8.38], [-1.94, 5.59, 10.66], [0.0, 4.47, 12.1], [-0.0, 6.71, 13.53], [-1.94, 3.36, 15.81], [0.0, 4.47, 16.87], [-0.0, 6.71, 20.18], [0.0, 4.47, 21.24], [0.0, 4.47, 23.52], [-1.94, 3.36, 24.95], [-1.94, 5.59, 26.39], [-1.95, 5.58, 28.67], [-1.93, 3.34, 29.71], [5.81, 1.1, 7.32], [3.88, 2.22, 8.38], [3.88, 2.24, 10.66], [5.81, 1.12, 12.1], [5.81, 3.36, 13.53], [3.87, 0.0, 15.81], [5.81, 1.12, 16.87], [5.81, 3.36, 20.18], [5.81, 1.12, 21.24], [5.81, 1.12, 23.52], [3.87, -0.0, 24.95], [3.87, 2.23, 26.38], [3.88, 2.24, 28.66], [-0.02, 6.71, 29.71], [3.88, 4.46, 7.32], [1.94, 5.58, 8.38], [1.94, 5.59, 10.66], [3.87, 4.47, 12.1], [3.87, 6.71, 13.53], [1.94, 3.36, 15.81], [3.87, 4.47, 16.87], [3.87, 6.71, 20.18], [3.87, 4.47, 21.24], [3.87, 4.47, 23.52], [1.94, 3.36, 24.95], [1.94, 5.59, 26.39], [1.94, 5.6, 28.67], [1.95, 3.37, 29.71], [2.61, 0.0, 59.88], [0.02, 0.0, 58.22], [-2.56, 4.48, 56.44], [-1.27, 2.24, 54.69], [-3.86, 6.71, 53.02], [-2.57, 4.47, 50.01], [-1.27, 2.24, 48.34], [-3.86, 6.71, 46.57], [-2.56, 4.47, 44.8], [2.6, 4.47, 43.13], [-3.86, 6.71, 40.12], [-2.57, 4.47, 38.45], [2.64, 0.0, 36.69], [0.02, 0.0, 34.94], [-2.59, 4.52, 33.26], [-1.27, 2.24, 59.88], [3.9, 2.24, 58.22], [5.19, 0.0, 56.44], [2.6, 4.47, 54.69], [3.89, 2.24, 53.02], [1.31, 6.71, 50.01], [2.6, 4.47, 48.34], [3.89, 2.24, 46.57], [1.31, 6.71, 44.8], [-1.27, 6.71, 43.13], [3.89, 2.24, 40.12], [5.18, 0.0, 38.45], [-1.29, 2.27, 36.69], [3.89, 2.24, 34.91], [1.36, 6.71, 33.26], [2.61, 4.48, 59.88], [0.02, 4.47, 58.22], [1.31, 2.24, 56.44], [-1.27, 6.71, 54.69], [0.02, 4.47, 53.02], [1.31, 2.24, 50.01], [2.6, 0.0, 48.34], [0.02, 4.47, 46.57], [1.31, 2.24, 44.8], [-1.27, 2.24, 43.13], [0.02, 4.47, 40.12], [1.31, 2.24, 38.45], [2.59, 4.44, 36.69], [0.01, 4.48, 34.91], [1.29, 2.2, 33.26]], "relaxed_positions_A": [[1.94, 1.1, 7.32], [0.0, 2.22, 8.38], [0.0, 2.24, 10.66], [1.94, 1.12, 12.1], [1.94, 3.36, 13.53], [0.0, 0.0, 15.81], [1.94, 1.12, 16.87], [1.94, 3.36, 20.18], [1.94, 1.12, 21.24], [1.94, 1.12, 23.52], [0.0, 0.0, 24.95], [0.0, 2.23, 26.39], [0.02, 2.23, 28.67], [3.88, 6.71, 29.74], [0.0, 4.46, 7.32], [-1.93, 5.58, 8.38], [-1.94, 5.59, 10.66], [0.0, 4.47, 12.1], [0.0, 6.71, 13.53], [-1.94, 3.36, 15.81], [0.0, 4.47, 16.87], [0.0, 6.71, 20.18], [0.0, 4.47, 21.24], [0.0, 4.47, 23.52], [-1.94, 3.36, 24.95], [-1.94, 5.59, 26.39], [-1.95, 5.58, 28.67], [-1.93, 3.34, 29.71], [5.81, 1.1, 7.32], [3.88, 2.22, 8.38], [3.88, 2.24, 10.66], [5.81, 1.12, 12.1], [5.81, 3.36, 13.53], [3.87, 0.0, 15.81], [5.81, 1.12, 16.87], [5.81, 3.36, 20.18], [5.81, 1.12, 21.24], [5.81, 1.12, 23.52], [3.87, 0.0, 24.95], [3.87, 2.23, 26.38], [3.88, 2.24, 28.66], [-0.02, 6.71, 29.71], [3.88, 4.46, 7.32], [1.94, 5.58, 8.38], [1.94, 5.59, 10.66], [3.87, 4.47, 12.1], [3.87, 6.71, 13.53], [1.94, 3.36, 15.81], [3.87, 4.47, 16.87], [3.87, 6.71, 20.18], [3.87, 4.47, 21.24], [3.87, 4.47, 23.52], [1.94, 3.36, 24.95], [1.94, 5.59, 26.39], [1.94, 5.6, 28.67], [1.95, 3.37, 29.71], [2.61, 0.0, 59.88], [0.02, 0.0, 58.22], [-2.56, 4.48, 56.44], [-1.27, 2.24, 54.69], [-3.86, 6.71, 53.02], [-2.57, 4.47, 50.01], [-1.27, 2.24, 48.34], [-3.86, 6.71, 46.57], [-2.56, 4.47, 44.8], [2.6, 4.47, 43.13], [-3.86, 6.71, 40.12], [-2.57, 4.47, 38.45], [2.64, 0.0, 36.69], [0.02, 0.0, 34.94], [-2.59, 4.52, 33.26], [-1.27, 2.24, 59.88], [3.9, 2.24, 58.22], [5.19, 0.0, 56.44], [2.6, 4.47, 54.69], [3.89, 2.24, 53.02], [1.31, 6.71, 50.01], [2.6, 4.47, 48.34], [3.89, 2.24, 46.57], [1.31, 6.71, 44.8], [-1.27, 6.71, 43.13], [3.89, 2.24, 40.12], [5.18, 0.0, 38.45], [-1.29, 2.27, 36.69], [3.89, 2.24, 34.91], [1.36, 6.71, 33.26], [2.61, 4.48, 59.88], [0.02, 4.47, 58.22], [1.31, 2.24, 56.44], [-1.27, 6.71, 54.69], [0.02, 4.47, 53.02], [1.31, 2.24, 50.01], [2.6, 0.0, 48.34], [0.02, 4.47, 46.57], [1.31, 2.24, 44.8], [-1.27, 2.24, 43.13], [0.02, 4.47, 40.12], [1.31, 2.24, 38.45], [2.59, 4.44, 36.69], [0.01, 4.48, 34.91], [1.29, 2.2, 33.26]], "largest_force_eV_per_A": 0.055}, "notes_on_the_results": {"warnings": ["Spin–orbit coupling may close or invert Bi₂Te₂Se's gap, so its edges may be out by a few tenths of an eV.", "The comparison with measurements had no search of the whole zone, and took every spin–orbit shift from r²SCAN, so it doesn't test how the edges of Bi₂Te₂Se are found here."]}, "run_times": ["structure search with the learned potential PET-MAD and D3 (101 atoms): 116 s on 16 vCPUs (Intel Xeon).", "r²SCAN+rVV10 potentials and edges of a bulk crystal in our DFT code, 2 runs (5 to 7 atoms): 8 to 10 s each on 16 vCPUs (AMD EPYC).", "HSE06 band edges of a bulk crystal in our DFT code, 2 runs (5 to 7 atoms): 10 s each on 16 vCPUs (AMD EPYC).", "r²SCAN+rVV10 relaxation of a slab in our DFT code, 3 runs (45 to 101 atoms): 31 to 191 s each on 16 vCPUs (AMD EPYC).", "r²SCAN+rVV10 single point of a slab in our DFT code, 3 runs (45 to 101 atoms): 25 to 265 s each on 16 vCPUs (AMD EPYC, Intel Xeon).", "HSE06 band edges of MgAl₂Se₄, at listed points and over the zone, in our DFT code (7 atoms): 17 s on 16 vCPUs (AMD EPYC).", "HSE06 band edges of Bi₂Te₂Se, at listed points and over the zone, in our DFT code (5 atoms): 17 s on 16 vCPUs (Intel Xeon).", "HSE06 band edges of Bi₂Te₂Se over the zone, without and with spin–orbit coupling, each started from r²SCAN, in our DFT code (5 atoms): 172 s on 16 vCPUs (Intel Xeon)."]}